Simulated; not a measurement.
{"formula": "Sr4Pd4Si3", "space_group": "C2/c", "property": "Bader charges", "method": {"name": "r²SCAN, with Bader's analysis of the density", "program": "our DFT code", "known_error": "In our tests on over 100 crystals, our DFT code's and VASP's mean charges of an element differed by 0.01 e in the median, and by about 0.3 e at most, in perchlorates, where our DFT code's match a calculation with all the electrons."}, "notes": ["Sites are numbered by element in the order of the structure's list, and are given only where an element's atoms differ by 0.05 e or more.", "A Bader charge is not an oxidation state: in a salt it's usually smaller, and in an alloy it also counts how the atoms share the space.", "Our own script averages the atoms' charges, and gives any maximum of the density on a bond between two like atoms of a non-metal or metalloid to those atoms.", "Electrons between the atoms, as in an electride, count as an atom's unless the density has a maximum there."], "values": {"mean_charges_e": {"Sr": 1.34, "Pd": -1.05, "Si": -0.39}, "charges_of_unlike_sites_e": {"Si1": -0.43, "Si2": -0.37}, "mean_basin_volumes_Å3": {"Sr": 19.2, "Pd": 25.5, "Si": 23.0}}, "structure": {"cell": {"a": 21.85, "b": 6.058, "c": 7.984, "beta": 110.2}, "sites": [["Sr", "8f", 0.0693, 0.1264, 0.1791], ["Sr", "8f", 0.1697, 0.383, 0.9142], ["Pd", "8f", 0.0581, 0.3702, 0.5296], ["Pd", "8f", 0.2208, 0.139, 0.3296], ["Si", "4e", 0, 0.6001, 0.25], ["Si", "8f", 0.1805, 0.1253, 0.5829]], "relaxed_in": "r²SCAN", "starting_structure": "a guess, made by putting other elements into another crystal's structure, and relaxing or resizing it with learned potentials"}, "ground_state": {"method": "r²SCAN", "program": "our DFT code", "energy_above_hull_meV_per_atom": 43, "magnetic_order": "none"}, "run_times": {"this_property": ["Our DFT code, r²SCAN single point with Bader charges (22 atoms, 200 k-points): 58 s on 16 vCPUs (Intel Xeon)."]}}